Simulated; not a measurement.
{"film": "amorphous In–Ga–Zn oxide (In:Ga:Zn = 3:2:1)", "defect": "an oxygen vacancy", "series": "Oxygen vacancies in amorphous In–Ga–Zn oxide (In:Ga:Zn = 3:2:1), from site to site", "method": "Plane-wave PAW DFT in our DFT code, at the one k-point (¼, ¼, ¼) and at the film's own fixed lattice. r²SCAN found the structures, with the middle of a smooth cutoff at 330 eV in the searches and then at 540 eV. HSE06, DD-PBE0 and HISS are single points at those structures, at 510 eV. DD-PBE0 has 1/ε∞ = 0.267 of exact exchange, by the film's calculated ε∞, and HISS is a double range-separated hybrid. An even number of electrons was relaxed without spin, and then tested for a lower magnetic state in r²SCAN, but in the hybrids only at saddles with a narrow gap. \"HSE06, relaxed\" is no single point, but has each structure converged again in HSE06. At each charge DFT relaxed starting structures about the site, and for a full shell that stayed there a learned potential proposed more. The lowest form at the site was taken, which needn't be the lowest in the cell. Where hops were searched, it then settled, step by step, into any lower minimum that it reaches with its electrons kept, either over less than 0.2 eV or, if that minimum is no hop away, by a way no higher than its lowest hop. Values are for the settled form unless they say otherwise. A vacancy lies at that O site of the perfect film which is left over when all O are matched to those by the least movement, so it can move while trapped electrons stay on some of the same metals. An ionised one often settles at another site, and its main level then includes that move. Annealing, which wasn't done, would let an ionised one find lower sites and the glass close up further about it, and so raise its levels. A hop moves an O or H by over 1.5 Å to another site, or changes what an H is bonded to. It keeps any trapped electrons at every minimum and saddle on its way, and in r²SCAN has a barrier back of at least 0.15 eV. Its barrier is r²SCAN's highest saddle over the start, with no zero-point energy or correction for images. Where it has several, those within 0.1 eV of that one were tested too, and some lower ones, as where its prefactor is large. Its rate adds the waiting time over any of them that lengthens the wait by a quarter or more in some method. An untested one may still be the slowest. A rate is along that one way, and counts no time in any minimum but the start. A hop's end may fall further. A single hop may be undone, so these aren't the activation energies of diffusion. Climbing-image nudged elastic bands (NEBs) ran towards the likeliest neighbouring minima. A saddle was sought at each hump, and any that converged was relaxed down both sides, until saddles, or NEBs with no hump, joined the two ends, or a few rounds had run. The lowest hops found are given, with each sort of end in turn. Rates are from harmonic transition-state theory with quantum modes and no thermal expansion, times Skodje and Truhlar's tunnelling factor for a parabolic barrier. A prefactor is one saddle's rate divided by exp(−barrier/kT), so it includes the zero-point energy, which the barrier leaves out. Every method's rate has r²SCAN's prefactor, in which any other mode within 15 cm⁻¹ of zero counts as 15. The modes are the whole cell's, at the lower cutoff. Structures and charges are r²SCAN's. In, Ga and Zn count as bonded to O within 2.65, 2.35 and 2.5 Å, and to H within 2.45, 2.2 and 2.25. A bond to O is broken or made if it passes that by 0.15 Å on both sides. Coordinates are in Å from the O, the vacant site, the H or the middle of two H.", "film's_making": "The film is modelled by 8 cubic, periodic and stoichiometric cells of 174 atoms, with no surface and no hydrogen of their own. A learned potential cooled each from a melt, at 10 K/ps from 1,900 to 700 K, at no pressure. r²SCAN relaxed the cells to zero pressure, though a cube keeps a shear stress of about 1 GPa, and aged them: it put a vacancy (neutral, and +2) or a proton at each O, or a hydride beside each metal atom, relaxed, undid that and relaxed again, and kept any form that was over 0.04 eV lower with no O–O or metal–metal bond. A wider search can still find lower ones. A sputtered or ALD film isn't made so, and its structure may differ.", "known_errors": "At 34 sites r²SCAN's search was repeated with twice the effort and another seed. Of their 50 lowest barriers, 37 stayed within 0.05 eV. The rest moved by a median of 24%, and three several-fold, mostly as the defect began in another form. At the full cutoff and with opposite finite differences, 12 hops' r²SCAN prefactors moved by 0.08 of a decade (root mean square; 20%), but the harmonic approximation itself wasn't tested. Converged again in cells eight times as large, in r²SCAN at the lower cutoff, 61 barriers moved by 0.10 eV (root mean square; 12% of their mean), and most where the defect rearranges the film widely. Nine more had saddles whose filled level lay over r²SCAN's conduction edge or within 0.3 eV of it, and at least four of those ionised. Even with their electrons kept at the defect, the nine fell by 25% on average (17% in HSE06 at those structures), and two by over 75%. At the same structures, 31 r²SCAN barriers differed in VASP by 0.05 eV (root mean square; 6%). Against the RPA at the same structures, 36 barriers of defects with H were on average 12% lower in r²SCAN, and 7 to 8% in HSE06 and DD-PBE0, while HISS's scattered by 12%. For 24 of bare vacancies, the root mean square difference was 5% in HSE06 and DD-PBE0, 10% in r²SCAN and 14% in HISS. ", "lab_check": "We found no measured barrier or rate that is known to be this defect's, so these values are unchecked. Models of films' anneals and transistors' drift that were built on like calculations have missed their tests against measurements.", "cell": {"atoms": "In36 Ga24 Zn12 O102", "side_Å": 13.03, "film's_density_g/cm³": 6.15}, "site": "cell 4, site 122 (In3Ga), an O that was chosen at random, apart from its cell's others", "charges": [{"charge": "+2", "start": {"vacant_O_site_in_the_perfect_film": {"its_metals_(and_how_many_O_each_has)": "Ga at 1.97 Å (5 O), In at 2.12 Å (6 O), In at 2.19 Å (6 O), In at 2.22 Å (6 O)", "Bader_charge_e": -1.29, "electron's_potential_energy_over_the_mean_at_O_eV": 0.03}}, "search": "12 relaxations at neighbouring places, 19 NEBs and 17 saddles", "hops": [{"hop": "the vacancy moves", "saddles_on_the_way": 2, "film's_change": {"furthest_move": "O by 3.03 Å", "move_over_0.5_Å": "6 O and 2 Ga", "bonds_broken": "4 In–O, 4 Ga–O and 1 Zn–O", "bonds_made": "6 In–O and 1 Ga–O"}, "saddle": {"its_unstable_mode_moves_most": "O", "moving_O's_metals": "Ga at 1.81 Å (4 O), In at 2.06 Å (6 O)", "atoms_within_3.5_Å_of_the_moving_O_xyz": "O 0.00 0.00 0.00; Ga 0.85 -1.59 0.17; In -1.10 0.83 -1.53; O 0.31 2.46 -0.92; O -0.25 -2.45 -1.09; In 1.89 1.24 -1.53; In -2.27 0.73 1.68; O 1.46 0.68 2.50; O 0.87 -2.09 1.94; O 0.58 0.20 -3.02; In -2.34 -2.09 -0.28; O 2.63 -1.70 -0.39; O -0.98 2.17 2.24; O -2.73 -0.50 -1.72; O -2.73 1.83 -0.13", "imaginary_wavenumber_cm⁻¹": 184}, "end": {"metals_about_the_emptied_site": "In2Ga2"}, "end_over_the_start_eV": {"r²SCAN": -0.47, "HSE06": -0.33, "DD-PBE0": -0.34, "HISS": -0.37}, "barrier_eV": {"r²SCAN": 0.63, "HSE06": 0.8, "DD-PBE0": 0.81, "HISS": 0.9}, "barrier's_range_across_methods": {"eV": 0.27, "percent_of_their_mean": 35}, "zero-point_change_eV": -0.05, "other_saddles_that_slow_it": [{"over_r²SCAN's_highest_eV": {"r²SCAN": -0.1, "HSE06": -0.26, "DD-PBE0": -0.28, "HISS": -0.36}, "imaginary_wavenumber_cm⁻¹": 172, "zero-point_change_eV": -0.01, "prefactor_THz": {"100 °C": 7.3, "250 °C": 7.5, "400 °C": 7.7}}], "rates": {"100 °C": {"prefactor_THz": 460.0, "log10_of_the_rate_per_second": {"r²SCAN": 5.6, "HSE06": 3.8, "DD-PBE0": 3.7, "HISS": 2.5}, "range_in_decades": 3.1}, "250 °C": {"prefactor_THz": 400.0, "log10_of_the_rate_per_second": {"r²SCAN": 7.7, "HSE06": 6.8, "DD-PBE0": 6.7, "HISS": 5.9}, "range_in_decades": 1.8}, "400 °C": {"prefactor_THz": 380.0, "log10_of_the_rate_per_second": {"r²SCAN": 8.9, "HSE06": 8.4, "DD-PBE0": 8.3, "HISS": 7.8}, "range_in_decades": 1.1}}, "notes": ["At the saddle, relaxing in HSE06 led to another structure, with a move of 0.6 Å, so that has no value.", "At the end, relaxing in HSE06 led to another structure, with a move of 0.8 Å, so that has no value.", "Its rates count the other saddle given too, while the barrier and the prefactor beside them are those of r²SCAN's highest alone. A height over it is from single points at both saddles, as the search left them, with spin tested only at a narrow gap."]}, {"hop": "the vacancy moves", "saddles_on_the_way": 1, "film's_change": {"furthest_move": "O by 1.82 Å", "move_over_0.5_Å": "3 O", "bonds_broken": "1 In–O and 1 Ga–O", "bonds_made": "2 In–O"}, "saddle": {"its_unstable_mode_moves_most": "O", "moving_O's_metals": "In at 1.99 Å (5 O), In at 2.03 Å (5 O)", "atoms_within_3.5_Å_of_the_moving_O_xyz": "O 0.00 0.00 0.00; In -1.87 -0.48 0.49; In 0.73 1.88 -0.26; O 2.12 -0.71 1.38; In -0.48 -0.43 -2.59; In 0.52 -0.31 2.61; O -2.23 0.47 -1.48; O -0.92 -1.69 1.93; O 1.08 0.91 -2.35; O 2.75 1.68 0.37; O 0.21 3.13 1.35; O -0.40 3.03 -1.66", "imaginary_wavenumber_cm⁻¹": 160}, "end": {"metals_about_the_emptied_site": "In3"}, "end_over_the_start_eV": {"r²SCAN": 0.41, "HSE06": 0.42, "DD-PBE0": 0.42, "HISS": 0.43, "HSE06, relaxed": 0.4}, "barrier_eV": {"r²SCAN": 0.72, "HSE06": 0.7, "DD-PBE0": 0.7, "HISS": 0.67, "HSE06, relaxed": 0.68}, "barrier's_range_across_methods": {"eV": 0.05, "percent_of_their_mean": 7}, "zero-point_change_eV": 0.0, "rates": {"100 °C": {"prefactor_THz": 18.0, "log10_of_the_rate_per_second": {"r²SCAN": 3.5, "HSE06": 3.8, "DD-PBE0": 3.8, "HISS": 4.2, "HSE06, relaxed": 4.1}, "range_in_decades": 0.7}, "250 °C": {"prefactor_THz": 19.0, "log10_of_the_rate_per_second": {"r²SCAN": 6.3, "HSE06": 6.5, "DD-PBE0": 6.6, "HISS": 6.8, "HSE06, relaxed": 6.7}, "range_in_decades": 0.5}, "400 °C": {"prefactor_THz": 20.0, "log10_of_the_rate_per_second": {"r²SCAN": 7.9, "HSE06": 8.0, "DD-PBE0": 8.1, "HISS": 8.3, "HSE06, relaxed": 8.2}, "range_in_decades": 0.4}}}, {"hop": "the vacancy moves", "saddles_on_the_way": 1, "film's_change": {"furthest_move": "O by 2.90 Å", "move_over_0.5_Å": "4 O and 1 Ga", "bonds_broken": "5 In–O and 1 Zn–O", "bonds_made": "4 In–O, 3 Ga–O and 1 Zn–O"}, "saddle": {"its_unstable_mode_moves_most": "O", "moving_O's_metals": "In at 1.99 Å (5 O), In at 2.15 Å (5 O)", "atoms_within_3.5_Å_of_the_moving_O_xyz": "O 0.00 0.00 0.00; In -1.46 -0.05 -1.35; In 1.66 0.32 -1.33; Ga 0.85 -2.25 0.36; O 2.26 -1.28 -0.26; O 0.27 -0.56 -2.86; In -0.17 2.52 1.66; O 1.04 -0.15 2.96; O -0.48 -3.02 -0.78; O -3.04 0.96 0.15; O 0.26 -2.59 2.04; O -1.42 1.36 2.68; In -2.68 -0.06 2.01; O -1.17 3.16 -0.04; O 1.84 2.14 1.94; O 2.39 2.29 -0.97", "imaginary_wavenumber_cm⁻¹": 129}, "end": {"metals_about_the_emptied_site": "In3Zn"}, "end_over_the_start_eV": {"r²SCAN": -0.78, "HSE06": -0.82, "DD-PBE0": -0.83, "HISS": -0.9, "HSE06, relaxed": -0.82}, "barrier_eV": {"r²SCAN": 0.93, "HSE06": 0.95, "DD-PBE0": 0.96, "HISS": 1.08, "HSE06, relaxed": 0.93}, "barrier's_range_across_methods": {"eV": 0.15, "percent_of_their_mean": 16}, "zero-point_change_eV": -0.05, "rates": {"100 °C": {"prefactor_THz": 280.0, "log10_of_the_rate_per_second": {"r²SCAN": 1.9, "HSE06": 1.7, "DD-PBE0": 1.4, "HISS": -0.1, "HSE06, relaxed": 1.9}, "range_in_decades": 2.1}, "250 °C": {"prefactor_THz": 250.0, "log10_of_the_rate_per_second": {"r²SCAN": 5.5, "HSE06": 5.3, "DD-PBE0": 5.1, "HISS": 4.0, "HSE06, relaxed": 5.4}, "range_in_decades": 1.5}, "400 °C": {"prefactor_THz": 240.0, "log10_of_the_rate_per_second": {"r²SCAN": 7.5, "HSE06": 7.3, "DD-PBE0": 7.2, "HISS": 6.3, "HSE06, relaxed": 7.4}, "range_in_decades": 1.2}}}]}, {"charge": "0", "start": {"vacant_O_site_in_the_perfect_film": {"its_metals_(and_how_many_O_each_has)": "Ga at 1.97 Å (5 O), In at 2.12 Å (6 O), In at 2.19 Å (6 O), In at 2.22 Å (6 O)", "Bader_charge_e": -1.29, "electron's_potential_energy_over_the_mean_at_O_eV": 0.03}, "trapped_electrons": {"of_the_highest_filled_level": "In with 5 O has 20% (and gains 0.65 e), In with 5 O has 8% (and gains 0.25 e)", "closest_of_those_metals": "In–In at 3.00 Å, against 3.25 in the perfect film"}}, "search": "13 relaxations at neighbouring places, 13 NEBs and 13 saddles", "ionising": "It can give electrons to the conduction band. In r²SCAN the lowest such way found has its top 0.06 eV over the start. That is only an upper bound, and has no rate, since the band lies well over its true edge at this k-point.", "hops": "None with a converged saddle and its electrons trapped all the way was found within about 3.5 eV, which doesn't show that there is none."}], "note_on_the_runs": "A run of rough relaxations has up to four, with the time of all and the steps of the longest.", "run_times": ["rough r²SCAN relaxations of a search, in our DFT code, 7 runs (173 atoms): 115 to 479 s each on 8 vCPUs (AMD EPYC).", "rough r²SCAN bands, with their saddles and descents, in our DFT code, 32 runs (173 atoms): 87 to 1,465 s each on 8 vCPUs (AMD EPYC, Intel Xeon).", "r²SCAN saddle search and single point, in our DFT code, 3 runs (173 atoms): 253 to 281 s each on 8 vCPUs (AMD EPYC).", "single points in HSE06, DD-PBE0, HISS, with the search for lower states, in our DFT code, 6 runs (173 atoms): 37 to 68 s each on one H200.", "HSE06 saddle search and single point, in our DFT code, 3 runs (173 atoms): 42 to 82 s each on one H200.", "r²SCAN relaxation and single point, in our DFT code, 4 runs (173 atoms): 161 to 183 s each on 8 vCPUs (AMD EPYC).", "HSE06 relaxation and single point, in our DFT code, 3 runs (173 atoms): 21 to 23 s each on one H200.", "the whole cell's rough r²SCAN force constants, by finite differences, in our DFT code, 4 runs (173 atoms): 174 to 220 s each on one H200.", "the whole cell's rough r²SCAN force constants, by finite differences, in our DFT code (173 atoms): 193 s on one H100.", "single points in r²SCAN, HSE06, DD-PBE0, HISS, with the search for lower states, in our DFT code, 2 runs (173 atoms): 40 to 60 s each on one H100."]}